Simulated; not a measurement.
{"property": "ideal tensile strength", "host": "Ge", "host_structure": "diamond-cubic", "load": "tension along [1 1 1]", "guest": "Ga on 1 of 16 Ge sites", "cell": "Ge15Ga", "series": ["The ideal strength of diamond-cubic Ge in tension along [1 1 1], with a guest on 1 of 16 Ge sites", "The ideal strength of diamond-cubic Ge in tension along [1 1 1], by its share of Ga on Ge sites"], "definition": "The crystal is stretched along [1 1 1], which is z, with its atoms and the other five stresses relaxed. The x axis is along [1 -1 0]. The guests form an ordered, neutral superlattice, whether or not so much would dissolve. Its planes of guests can set the peak, so a random solution's strength may be quite different. The ideal strength is the first peak of the true stress against the engineering strain, along a path that keeps the cell's periodicity and the symmetry that the load leaves. It is an upper bound for a crystal with no defects, and real ones usually fail far below it.", "method": "r²SCAN, PBEsol and RPBE each relaxed the crystal and followed its own path, in VASP 6.6.1 (a patched build), in a cell of 16 atoms with 216 k-points and Gaussian smearing of 0.1 eV. All values are from plane waves to 600 eV and the PAW datasets Ge_d_GW and Ga_h. Stresses were corrected for the basis's Pulay stress. An optimiser of ours relaxed whatever the load's symmetry leaves free, until what was left should change the stress by about 1% or 0.02 GPa, though a point, even the peak, can be some 6% high where the crystal is about to give way. The highest point was then nudged, within that symmetry, and relaxed again more tightly. A fall of under 2% or 0.1 GPa isn't counted as a peak. The peak is the highest calculated point, so its strain can be off by half a step, and its stress can be about 2% low. HSE06 is a single point at r²SCAN's peak, on 8 k-points. Its stress is the slope of its energy along that path, with r²SCAN's change to the finer mesh added, so it only estimates its own peak. The runs had no spin, and at the highest stress a start from parallel moments found no lower state. With no load, the cell was also relaxed from a shake, which found nothing over 0.015 eV lower. It was then relaxed with each unlike bond of the guest pulled open by 1 Å, which found nothing over 0.01 eV lower. The pure host's path, on its own usual k-mesh, was tested near its highest stress, and further back if it was unstable there. The test took the phonons by finite displacements (Phonopy), at the 16 wavevectors of a supercell of 32 atoms with 54 k-points, and long waves in every direction from the elastic constants under that stress. It misses instabilities at other wavevectors, and any that has healed by that strain. Wavevectors are in the conventional cell's reciprocal vectors. Gaps are those on the k-mesh. There is no spin–orbit coupling, zero-point motion or temperature.", "known_errors": "Values of this sort haven't been checked against measurements. In a sample of cases, a finer k-mesh with less smearing moved most peaks by under 1%, but several metals' by up to 7%. Where a curve pauses, the mesh can also decide whether that pause counts as the first peak, and so change the value severalfold. Single points in a second code, our DFT code, on the same structures gave most peak stresses within 2%, and all over 1 GPa within 6%. Where PBEsol's peak was estimated in the same way as HSE06's, as a test, it missed that functional's own by 1% at the median, but by over 10% in a few cases. With free carriers the first slope is less certain than the peak. On the finer mesh with less smearing it rose by 6% with B in Si, though it didn't move with Si in AlN.", "doubts": ["Some of these results are doubtful; see the notes after them."], "peak_stress_GPa": {"r2SCAN": 14.9, "PBEsol": 13.9, "RPBE": 11.2, "HSE06": 15.6}, "agreement": "The methods span 4.4 GPa, or 32% of their mean size.", "strain_at_the_peak_percent": {"r2SCAN": 18.6, "PBEsol": 16.9, "RPBE": 17.5}, "how_the_path_ends": {"r2SCAN, PBEsol and RPBE": "The stress passes through a smooth peak."}, "earlier_instability": "Whether a distortion that the path forbids sets in earlier wasn't tested. In r²SCAN, in the pure host, no tested phonon or long wave is clearly unstable at a strain of 15.0%, where the stress is 98% of its highest.", "pure_host_peak_stress_on_the_same_k_points_GPa": {"r2SCAN": 14.6, "PBEsol": 13.6, "RPBE": 10.9}, "change_from_the_pure_host_percent": {"r2SCAN": 2.6, "PBEsol": 2.1, "RPBE": 2.4}, "agreement_on_the_change": "The methods agree on the sign. They span 0.5 percentage points, or 21% of their mean size.", "unstrained_crystal": {"space_group": "R3m (160)", "conventional_cell_to_which_the_indices_refer_as_a_mean_over_the_supercell": {"r2SCAN": {"a_ang": 5.682}, "PBEsol": {"a_ang": 5.675}, "RPBE": {"a_ang": 5.814}}, "volume_that_the_guest_adds_good_to_about_1_r2SCAN_ang3": 0.8, "structure_r2SCAN": {"cell_ang": [[-4.021, -2.321, 6.561], [4.021, -2.321, 6.561], [0.0, 4.643, 6.561]], "atoms_ang": ["Ge 0.000 0.000 2.432", "Ge 0.000 2.301 3.295", "Ge 0.000 2.349 5.751", "Ge 1.993 -1.150 3.295", "Ge 2.034 -1.175 5.751", "Ge 1.993 1.150 6.546", "Ge 2.017 1.164 9.020", "Ge -1.993 -1.150 3.295", "Ge -2.034 -1.175 5.751", "Ge -1.993 1.150 6.546", "Ge -2.017 1.164 9.020", "Ge 0.000 -2.301 6.546", "Ge 0.000 -2.329 9.020", "Ge 0.000 0.000 9.841", "Ge 0.000 0.000 12.310", "Ga 0.000 0.000 -0.001"]}}, "path_r2SCAN": {"columns": ["strain_percent", "stress_GPa", "energy_meV_per_atom", "volume_change_percent", "strain_along_x_percent", "strain_along_y_percent", "the_Ge–Ge_bond_that_stretches_most_ang", "gap_eV"], "rows": ["0.0 | -0.05 | 0.0 | 0.0 | 0.0 | 0.0 | 2.474 | 0.0", "1.0 | 1.26 | 0.9 | 0.5 | -0.3 | -0.3 | 2.486 | 0.0", "2.5 | 3.14 | 5.6 | 1.4 | -0.5 | -0.5 | 2.508 | 0.0", "5.0 | 6.1 | 22.0 | 3.1 | -0.9 | -0.9 | 2.549 | 0.0", "7.5 | 8.73 | 48.4 | 5.0 | -1.2 | -1.2 | 2.595 | 0.0", "10.0 | 11.0 | 83.2 | 7.0 | -1.4 | -1.4 | 2.65 | 0.0", "12.5 | 12.9 | 125.0 | 9.1 | -1.5 | -1.5 | 2.712 | 0.0", "15.0 | 14.1 | 172.1 | 11.1 | -1.7 | -1.7 | 2.779 | 0.0", "17.5 | 14.8 | 222.5 | 13.4 | -1.8 | -1.8 | 2.86 | 0.0", "18.6 | 14.9 | 246.2 | 14.2 | -1.9 | -1.9 | 2.904 | 0.0", "20.0 | 14.8 | 274.0 | 15.4 | -2.0 | -2.0 | 2.953 | 0.0", "22.5 | 14.0 | 323.8 | 17.0 | -2.3 | -2.3 | 3.054 | 0.0"]}, "path_PBEsol_strain_percent_and_stress_GPa": "0.0 0.05; 1.0 1.18; 2.5 2.87; 5.0 5.48; 7.5 8.06; 10.0 10.1; 12.5 11.8; 15.0 13.1; 16.2 13.6; 16.9 13.9; 17.5 13.6; 20.0 13.5", "path_RPBE_strain_percent_and_stress_GPa": "0.0 -0.14; 1.0 0.82; 2.5 2.48; 5.0 4.71; 7.5 6.76; 10.0 8.48; 12.5 9.74; 15.0 10.7; 17.5 11.2; 20.0 10.9", "at_the_highest_stress_r2SCAN": {"space_group": "R3m (160)", "stresses_xx_yy_zz_yz_xz_xy_GPa_tension_positive": [-0.02, -0.02, 14.9, 0.0, 0.0, 0.0], "bonds_in_the_cell_with_their_lengths_unstrained_and_here_ang": ["3 Ge–Ge: 2.47 to 2.90", "1 Ge–Ge: 2.47 to 2.87", "3 Ge–Ge: 2.46 to 2.81", "1 Ge–Ga: 2.43 to 2.75", "3 Ge–Ga: 2.43 to 2.53", "6 Ge–Ge: 2.46 to 2.51", "3 Ge–Ge: 2.46 to 2.50", "3 Ge–Ge: 2.47 to 2.51", "9 Ge–Ge: 2.47 to 2.50"], "structure": {"cell_ang": [[-3.945, -2.278, 7.785], [3.945, -2.278, 7.785], [0.0, 4.556, 7.785]], "atoms_ang": ["Ge 0.000 0.000 2.859", "Ge 0.000 2.253 3.935", "Ge 0.000 2.305 6.743", "Ge 1.951 -1.126 3.935", "Ge 1.997 -1.153 6.743", "Ge 1.955 1.129 7.797", "Ge 1.980 1.143 10.701", "Ge -1.951 -1.126 3.935", "Ge -1.997 -1.153 6.743", "Ge -1.955 1.129 7.797", "Ge -1.980 1.143 10.701", "Ge 0.000 -2.258 7.797", "Ge 0.000 -2.286 10.701", "Ge 0.000 0.000 11.703", "Ge 0.000 0.000 14.576", "Ga 0.000 0.000 0.106"]}}, "gaps_there_on_HSE06's_mesh_eV": {"HSE06": 0.0, "r2SCAN": 0.0}, "notes_on_the_results": {"doubts": ["HSE06's estimate is rough, since on its coarser k-mesh the same estimate of r²SCAN's own stress is 20% off."]}, "run_times": ["r²SCAN relaxation of the crystal, in VASP, 2 runs (2 atoms): 35 to 154 s each on 16 vCPUs (AMD EPYC).", "r²SCAN relaxations of the crystal with its guest, in VASP (16 atoms): 7,299 s on 32 vCPUs (AMD EPYC).", "r²SCAN relaxation of the crystal, in VASP (16 atoms): 10,653 s on 32 vCPUs (AMD EPYC).", "r²SCAN relaxations along the path, in VASP, 12 runs (16 atoms): 1,436 to 5,658 s each on 32 vCPUs (AMD EPYC).", "r²SCAN relaxations along the path, in VASP, 3 runs (2 atoms): 599 to 1,359 s each on 16 vCPUs (AMD EPYC).", "r²SCAN phonons and stiffness of the unstrained crystal, in VASP (32 atoms): 3,230 s on 32 vCPUs (AMD EPYC).", "r²SCAN phonons and stiffness of the strained crystal, in VASP (32 atoms): 3,542 s on 32 vCPUs (AMD EPYC).", "r²SCAN single point at the peak, and a trial of moments, in VASP (16 atoms): 2,615 s on 32 vCPUs (Intel Xeon).", "HSE06 single point at the peak, in VASP (16 atoms): 2,795 s on 32 vCPUs (AMD EPYC).", "r²SCAN single point at the peak, in VASP (16 atoms): 121 s on 32 vCPUs (AMD EPYC).", "PBEsol relaxation of the crystal, in VASP (16 atoms): 423 s on 32 vCPUs (AMD EPYC).", "PBEsol relaxations along the path, in VASP, 6 runs (16 atoms): 1,300 to 1,962 s each on 32 vCPUs (AMD EPYC, Intel Xeon).", "PBEsol relaxation of the crystal, in VASP (2 atoms): 47 s on 16 vCPUs (AMD EPYC).", "PBEsol relaxations along the path, in VASP (2 atoms): 246 s on 16 vCPUs (AMD EPYC).", "RPBE relaxation of the crystal, in VASP (16 atoms): 1,278 s on 32 vCPUs (AMD EPYC).", "RPBE relaxations along the path, in VASP, 4 runs (16 atoms): 1,221 to 3,558 s each on 32 vCPUs (AMD EPYC).", "RPBE relaxation of the crystal, in VASP (2 atoms): 286 s on 16 vCPUs (AMD EPYC).", "RPBE relaxations along the path, in VASP (2 atoms): 267 s on 16 vCPUs (Intel Xeon)."]}